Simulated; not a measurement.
{"title": "Diffusion of Ge through hexagonal NbN, as an interstitial", "series": ["Ge in conducting nitrides, between the sites", "Guests in hexagonal NbN, between the sites"], "method": "Plane-wave PAW DFT in our DFT code, in a neutral periodic cell of the ideal crystal, of fixed size, at 0 K, with no zero-point energy or spin–orbit coupling. The learned potential PET-OMat-S 1.0 proposed starting structures, and gives none of the values. r²SCAN relaxed them with quicker settings: a 2×2×2 k-mesh, a smearing of 0.2 eV, coarser grids, larger cores for a host's late metals, and plane waves that fade out around 390 eV. r²SCAN's energies are single points at those structures, on a 6×6×6 mesh (interpolated from a coarser one) with that cutoff at 510 eV and a search for lower electronic and magnetic states, and are extrapolated from a smearing of 0.1 eV to none. PBEsol, RPBE and optB86b-vdW gave single points on the coarse mesh, with spin only where r²SCAN has moments and with those structures stretched to each one's own lattice, and take r²SCAN's correction for the mesh.", "search": "The potential found 21 forms and tried 216 paths between them. r²SCAN then made 47 relaxations, screened the saddles that could matter by single points, and made 45 climbing-image elastic bands, from bent starts. No saddle's vibrations were calculated. The search lets the guest push out a host atom that stays near, but adds no other defect to the ideal crystal. This is diffusion through the perfect lattice, while in a real film grain boundaries are often much faster.", "definitions": "The migration barrier is the highest saddle of the lowest path found on which the guest can travel without end, over the defect's lowest form. The highest saddle over the guest's own element is the solution energy plus the barrier. The guest comes from diamond-cubic Ge. A relaxation volume is by how much the defect would swell the crystal at a fixed shape (which the bulk modulus also assumes), and directions are on the conventional cell's three axes.", "known_errors": "Interstitials' barriers in compounds haven't been checked against measurements. In tests, a final mesh 1.6 times as dense moved 9 barriers by 0.01 eV on average (0.4% of their size, and 0.03 eV at most), and 21 vacancies' formation energies by 0.03 eV on average (1.4% of their size, and 0.13 eV at most). Cells of twice the size moved 14 barriers by 0.09 eV on average (3.0% of their size, and 0.39 eV at most), and 12 vacancies' formation energies by 0.07 eV on average (2.3% of their size, and 0.29 eV at most). VASP in our DFT code's place moved 7 barriers by 0.01 eV on average (0.3% of their size, and 0.02 eV at most), and 4 vacancies' formation energies by 0.01 eV on average (0.3% of their size, and 0.02 eV at most). The search can miss a lower path or form. Of 53 routes that a test searched again, twice as hard and with other potentials, 4 ended with a saddle or a resting form over 0.1 eV lower, and 2 with one that much higher, by up to 23% of the barrier. ", "host": {"name": "hexagonal NbN", "structure": "WC type", "space_group": "P-6m2 (187)", "r²SCAN lattice constants, Å": [2.953, 2.953, 2.876], "r²SCAN bulk modulus, GPa": 332, "supercell": "128 sites, at least 11.5 Å from their images", "formation energy, eV per atom": {"r²SCAN": -1.33, "PBEsol": -1.33, "RPBE": -0.95, "optB86b-vdW": -1.34}, "r²SCAN mean Bader charges, e": {"Nb": 1.59, "N": -1.59}, "r²SCAN chemical potentials, in eV from the pure elements'": {"Nb-rich": {"Nb": 0.0, "N": -2.66}, "N-rich": {"Nb": -2.66, "N": 0.0}}}, "values": {"migration barrier, eV": {"r²SCAN": 2.67, "PBEsol": 2.34, "RPBE": 2.43, "optB86b-vdW": 2.41}, "solution energy, eV": {"r²SCAN": 9.66, "PBEsol": 9.45, "RPBE": 9.11, "optB86b-vdW": 9.4}, "highest saddle over the guest's own element, eV": {"r²SCAN": 12.33, "PBEsol": 11.8, "RPBE": 11.54, "optB86b-vdW": 11.8}, "directions": "That barrier is for travel within the (0 0 1) plane or any equivalent.", "migration barrier in all three dimensions (an upper bound), eV": {"r²SCAN": 3.67, "PBEsol": 3.77, "RPBE": 3.65, "optB86b-vdW": 3.72}, "with the guest never resting on a host atom's site": {"lowest such form over the lowest of all, eV": {"r²SCAN": 1.78, "PBEsol": 1.69, "RPBE": 1.76, "optB86b-vdW": 1.74}, "migration barrier from that form, eV": {"r²SCAN": 1.77, "PBEsol": 1.89, "RPBE": 1.7, "optB86b-vdW": 1.81}}, "agreement": "r²SCAN, PBEsol, RPBE and optB86b-vdW put the migration barrier from 2.34 to 2.67 eV, a spread of 12% of r²SCAN's value."}, "rates": {"about": "Each is log₁₀ of a rate in s⁻¹, as ν exp(−E/kT) with that functional's energy. ν is 8.7 THz, the frequency in a sine-shaped well of the limiting hop's r²SCAN height, length and mass. That leaves out the entropy and the number of equivalent hops, which can add two or more decades, and an error of 0.1 eV is 0.75 decades at 400 °C.", "one interstitial's passages over the highest saddle": {"100 °C": {"r²SCAN": -23.2, "PBEsol": -18.7, "RPBE": -19.9, "optB86b-vdW": -19.6}, "400 °C": {"r²SCAN": -7.1, "PBEsol": -4.6, "RPBE": -5.3, "optB86b-vdW": -5.1}, "800 °C": {"r²SCAN": 0.4, "PBEsol": 1.9, "RPBE": 1.5, "optB86b-vdW": 1.6}}}, "the lowest form, in r²SCAN": {"form": "The guest is on a site of N, 0.09 Å from its centre. An atom of N lies off the sites, 1.87 Å from the guest.", "guest's nearest atoms' distances, Å": {"N": [1.87], "Nb": [2.4, 2.4, 2.41, 2.42]}, "guest's Bader charge, e": -0.38, "guest's Bader volume, Å³": 13.1, "guest's moment, μB": 0.0, "relaxation volume, Å³": 23.0, "atoms around the guest (x y z from it, Å)": "N 1.23 -0.71 1.22; Nb 1.54 0.97 -1.56; Nb -0.07 -1.81 -1.56; Nb -1.63 0.94 1.51; Nb -1.63 0.94 -1.52; Nb -0.20 -1.92 1.49; Nb 1.57 1.13 1.49; N -0.06 0.04 -2.95; N -0.19 0.11 3.00; N 1.40 -2.67 -0.15; N 3.01 0.12 -0.15; N 1.45 2.66 -0.05; N -1.58 -2.59 -0.05; N -1.57 2.60 -0.01; N -3.04 0.05 -0.01"}, "the highest saddle, in r²SCAN": {"on a hop in which": "an atom of N moves 1.47 Å and the guest moves 1.39 Å", "guest's nearest atoms' distances, Å": {"N": [1.74], "Nb": [2.24, 2.24]}, "guest's Bader charge, e": -0.05, "guest's Bader volume, Å³": 12.2, "guest's moment, μB": 0.0, "relaxation volume, Å³": 21.3, "atoms around the guest (x y z from it, Å)": "N -1.65 -0.53 0.00; Nb 1.11 1.07 1.62; Nb 1.11 1.07 -1.62; Nb -0.64 -1.82 1.50; Nb -0.64 -1.82 -1.50; N 2.46 0.09 0.00; N 0.87 -2.58 0.00; Nb -2.13 0.91 1.47; Nb -2.13 0.91 -1.47; N 0.96 2.67 0.00; N -0.59 0.04 2.93; N -0.59 0.04 -2.93; Nb 2.37 -1.66 1.44; Nb 2.37 -1.66 -1.44; N -2.07 2.57 0.00; N -2.10 -2.75 0.00"}, "path": {"about": "Energies here are r²SCAN's with the quicker settings, over form A, which is the lowest with the final ones. These hops can be repeated without end, and each round advances the guest by 2.95 Å along [1 1 0] on average.", "forms": {"A": {"energy, eV": 0.0, "form": "The guest is on a site of N, 0.09 Å from its centre. An atom of N lies off the sites, 1.87 Å from the guest."}, "B": {"energy, eV": 1.8, "form": "The guest lies off the sites, 1.36 Å from the nearest. Empty or shared site: N (1.4 Å from the guest). An atom of N lies off the sites, 1.81 Å from the guest."}, "C": {"energy, eV": 1.88, "form": "The guest lies off the sites, 1.7 Å from the nearest."}}, "hops": [{"from": "A", "to": "B", "in which": "an atom of N moves 1.47 Å and the guest moves 1.39 Å", "top, eV": 2.65}, {"from": "B", "to": "C", "in which": "an atom of N moves 0.66 Å", "top, eV": 2.02}, {"from": "C", "to": "B", "in which": "an atom of N moves 0.66 Å", "top, eV": 2.02}, {"from": "B", "to": "A", "in which": "an atom of N moves 1.47 Å and the guest moves 1.39 Å", "top, eV": 2.65}]}, "run_times": ["r²SCAN relaxation of the perfect supercell, in our DFT code (128 atoms): 78 s on 16 vCPUs (AMD EPYC).", "r²SCAN single points at the full cutoff, on the fine mesh with a search for lower electronic states, and on the coarse mesh, in our DFT code (128 atoms): 542 s on 16 vCPUs (AMD EPYC).", "single points in PBEsol, RPBE, optB86b-vdW, in our DFT code (128 atoms): 111 s on 8 vCPUs (AMD EPYC).", "relaxations of a reference crystal or molecule in each functional, in our DFT code, 8 runs (1 to 8 atoms): 7 to 21 s each on 8 vCPUs (AMD EPYC).", "a search for forms and paths with the learned potential PET-OMat-S 1.0, which only proposes structures (129 atoms): 7,453 s on 8 vCPUs (AMD EPYC).", "a stretch of the search for the lowest path, which is many r²SCAN relaxations and elastic bands, in our DFT code (129 atoms): 1,152 s on one H100.", "r²SCAN single points at the full cutoff, on the fine mesh with a search for lower electronic states, and on the coarse mesh, in our DFT code, 6 runs (129 atoms): 33 to 43 s each on one H100.", "single points in PBEsol, RPBE, optB86b-vdW, in our DFT code (129 atoms): 31 s on one H100."]}